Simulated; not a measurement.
{"material": "amorphous Si₄₈Sr₄₀Ta₁₂ oxynitride with 14% N", "family": "silicate, aluminate and oxynitride glasses", "design": {"Al": 0, "Mg": 0, "Sr": 40, "La": 0, "Y": 0, "Sc": 0, "Ta": 12, "Ti": 0, "nitrogen": 14}, "nominal_atomic_percent": {"Si": 18.81, "Sr": 15.68, "Ta": 4.7, "O": 52.29, "N": 8.51}, "method": "One small cell of this glass, which a learned potential quenched from the melt. r²SCAN in the DFT code relaxed the atoms without spin, in a cell whose volume the potential had set, and HSE06 was run on the result. A gap lies between a cell's highest filled and lowest empty levels at Γ, so tail and defect states count. The formation energy is from the elements' crystals and O₂ and N₂ molecules, with no correction. The quench is many orders of magnitude faster than any real melt's, and the glass has no hydrogen or pores, so a deposited film may be denser or lighter. This composition may crystallise, unmix or lose nitrogen when it is really melted.", "check_against_measurements": "None of these values has been checked against measurements.", "atoms_in_the_cell": {"N": 7, "O": 42, "Si": 16, "Sr": 13, "Ta": 3}, "shows_crystalline_order": false, "formation_energy_ev_per_atom": -2.815, "r2scan_gap_ev": 3.542, "hse06_gap_ev": 4.484, "relaxation": {"converged": true, "steps": 9, "energy_change_ev": -0.183, "largest_force_left_ev_per_angstrom": 0.039}, "structure_from_the_learned_potential": {"cubic_cell_side_angstrom": 10.68, "positions_angstrom": {"N": [[6.468, 10.471, 0.206], [8.982, 2.979, 1.858], [5.107, 7.343, 8.825], [6.229, 7.653, 0.822], [8.666, 1.076, 8.395], [0.733, 2.521, 2.013], [6.868, 2.123, 3.749]], "O": [[2.445, 5.51, 3.877], [5.671, 1.743, 8.982], [9.336, 2.333, 5.126], [0.375, 7.017, 3.393], [6.656, 6.905, 3.828], [8.185, 9.073, 1.95], [3.245, 0.664, 4.186], [0.043, 9.447, 2.985], [6.454, 5.471, 9.772], [8.718, 9.447, 6.745], [0.373, 2.27, 7.594], [5.815, 7.527, 6.48], [0.123, 6.851, 8.661], [4.311, 10.096, 9.053], [9.374, 4.648, 9.115], [4.796, 10.014, 5.965], [4.95, 4.938, 3.982], [8.188, 6.449, 7.791], [2.998, 1.367, 0.891], [2.335, 3.804, 0.174], [8.914, 7.156, 10.309], [6.964, 5.022, 5.821], [1.345, 10.354, 5.851], [6.587, 10.074, 8.122], [8.668, 0.079, 3.878], [5.212, 4.501, 7.692], [9.69, 0.338, 1.299], [7.481, 4.643, 3.179], [6.317, 3.079, 1.243], [5.614, 9.494, 2.685], [4.124, 6.055, 0.355], [1.78, 8.187, 1.326], [10.255, 2.067, 10.186], [3.297, 3.328, 2.621], [10.523, 5.225, 1.472], [0.345, 10.522, 9.02], [2.974, 8.499, 6.93], [7.284, 0.811, 5.974], [3.228, 3.33, 5.295], [0.033, 4.379, 3.916], [0.502, 6.025, 5.838], [2.477, 8.536, 3.834]], "Si": [[10.102, 1.905, 1.094], [9.324, 6.261, 9.038], [7.35, 3.133, 2.492], [5.471, 6.701, 10.377], [9.308, 10.083, 2.58], [7.959, 0.061, 7.298], [1.196, 8.308, 2.807], [2.313, 2.751, 1.367], [6.529, 5.388, 4.309], [6.481, 9.209, 1.331], [5.76, 0.187, 9.415], [10.394, 3.924, 2.351], [10.34, 1.299, 8.646], [8.1, 1.462, 4.653], [0.867, 5.763, 4.327], [3.47, 4.208, 4.0]], "Sr": [[6.902, 9.033, 4.845], [5.298, 2.476, 6.33], [0.281, 8.349, 6.851], [9.573, 4.261, 6.646], [2.25, 10.121, 10.407], [8.83, 9.494, 9.902], [8.381, 6.536, 1.81], [4.595, 3.718, 10.111], [1.101, 1.985, 5.245], [4.368, 7.191, 2.581], [1.478, 6.013, 10.574], [7.819, 3.039, 9.881], [4.93, 1.148, 2.389]], "Ta": [[6.263, 6.031, 7.698], [4.711, 8.761, 7.582], [2.973, 9.847, 5.199]]}}, "structure_relaxed_by_dft": {"cubic_cell_side_angstrom": 10.68, "positions_angstrom": {"N": [[6.435, 10.505, 0.226], [8.99, 2.973, 1.882], [5.088, 7.339, 8.837], [6.169, 7.684, 0.844], [8.708, 1.093, 8.378], [0.747, 2.544, 2.004], [6.867, 2.128, 3.766]], "O": [[2.451, 5.489, 3.842], [5.671, 1.752, 8.999], [9.337, 2.336, 5.182], [0.373, 6.994, 3.395], [6.631, 6.918, 3.818], [8.157, 9.097, 1.96], [3.151, 0.653, 4.072], [0.014, 9.424, 2.988], [6.454, 5.501, 9.794], [8.749, 9.437, 6.773], [0.442, 2.26, 7.606], [5.764, 7.524, 6.469], [0.078, 6.818, 8.632], [4.331, 10.097, 9.018], [9.347, 4.649, 9.181], [4.747, 10.015, 5.941], [4.953, 4.93, 3.922], [8.16, 6.419, 7.818], [2.988, 1.34, 0.888], [2.335, 3.786, 0.145], [8.888, 7.183, 10.308], [6.892, 5.025, 5.82], [1.455, 10.391, 5.933], [6.634, 10.083, 8.138], [8.691, 0.099, 3.896], [5.23, 4.489, 7.749], [9.685, 0.345, 1.307], [7.484, 4.656, 3.182], [6.328, 3.093, 1.264], [5.615, 9.525, 2.717], [4.112, 6.057, 0.362], [1.73, 8.174, 1.299], [10.284, 2.055, 10.197], [3.313, 3.327, 2.578], [10.499, 5.23, 1.46], [0.353, 10.506, 9.014], [2.95, 8.425, 6.952], [7.289, 0.806, 5.984], [3.264, 3.309, 5.249], [0.049, 4.369, 3.915], [0.566, 6.015, 5.836], [2.444, 8.531, 3.802]], "Si": [[10.116, 1.907, 1.103], [9.293, 6.255, 9.065], [7.356, 3.14, 2.509], [5.453, 6.71, 10.387], [9.288, 10.096, 2.58], [7.986, 0.062, 7.305], [1.162, 8.28, 2.785], [2.325, 2.742, 1.339], [6.513, 5.398, 4.3], [6.454, 9.237, 1.346], [5.778, 0.193, 9.399], [10.405, 3.933, 2.35], [10.381, 1.295, 8.648], [8.106, 1.484, 4.679], [0.887, 5.743, 4.322], [3.483, 4.195, 3.96]], "Sr": [[6.906, 9.03, 4.882], [5.361, 2.571, 6.323], [0.306, 8.348, 6.865], [9.707, 4.251, 6.753], [2.262, 10.111, 10.37], [8.824, 9.502, 9.901], [8.34, 6.537, 1.777], [4.597, 3.734, 10.101], [1.103, 1.969, 5.214], [4.371, 7.179, 2.577], [1.47, 5.971, 10.545], [7.816, 3.002, 9.908], [4.947, 1.166, 2.361]], "Ta": [[6.249, 6.037, 7.716], [4.652, 8.735, 7.567], [2.984, 9.876, 5.115]]}}, "run_times": ["a learned potential's quench at 7 K/ps in LAMMPS, 4 melts to a run, 4 runs (399 to 403 atoms): 2,641 to 2,689 s each on 4 vCPUs (AMD EPYC).", "a learned potential's quench of 6 small cells in LAMMPS (81 atoms): 314 s on 4 vCPUs (AMD EPYC).", "r²SCAN relaxation, 6 runs (77 to 84 atoms): 45 to 109 s each on 16 vCPUs (Intel Xeon).", "r²SCAN single point, 6 runs (77 to 84 atoms): 6 to 13 s each on 16 vCPUs (Intel Xeon).", "HSE06 single point, 6 runs (77 to 84 atoms): 13 to 25 s each on 16 vCPUs (AMD EPYC, Intel Xeon)."]}